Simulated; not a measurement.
{"formula": "RaIn2F8", "space_group": "C2/m", "property": "orbital make-up of the electronic states", "method": {"name": "r²SCAN, with Löwdin's projections of the states", "program": "our DFT code", "known_error": "In our tests on 61 crystals, our DFT code and VASP agreed within 0.05 eV on a centre and 1 point on a share nine times in ten, but another choice of orbitals often changes a share by 10 to 60% of itself, and typically moves a centre by 0.1 eV, or by 0.3 for an early metal's d and 0.7 for a metal's p."}, "notes": ["Our DFT code projects the states on free atoms' orbitals, made orthogonal by Löwdin's method, and our own script averages over energy, so counts and shares are approximate.", "A shell's centre is the mean energy of the middle 80% of its filled states, over all its element's atoms, and its marks are the means around their 10% and 90% points. Its count includes its share of the bonds, so a formally empty shell has one too.", "What a shell has below the lowest energy that is counted, as in the 2s bands of N, O and F, is left out, so its count can be short.", "Energies are from the valence-band top, and states are counted down to −12 eV, or −17 for In 5s. A shell may have gaps between its marks, so its centre is a mean and needn't be a level. Weight in a distant band can pull a mark far out, and the centre too.", "The shares of the highest filled and the lowest empty state are means over any states that are degenerate with them. Those within 0.3 eV can differ, since a flatter band nearby can outweigh that state.", "The rest of the states lies in shells that aren't named, such as most elements' outer s, or in no orbital, as between the atoms. Most metals' empty p shells aren't projected on, so their neighbours' counts and shares take in part of that weight.", "The empty d shell of Ra is projected on for the shares, and not for the counts.", "The d shell of Ra is wide enough to take in part of the neighbours' states, so its weight in the filled states can be too high.", "These states are calculated without spin–orbit coupling, which would split In 5p.", "The remaining notes are on the crystal's structure and ground state.", "Nearly all the compounds of Ra from which the hull is built are copies of like elements' compounds, so a missing competing phase is likelier than usual.", "The gap of a halide in r²SCAN is typically 25 to 35% too narrow, by our tests."], "values": {"filled_shells": {"In 5s": {"electrons_per_atom": 0.5, "centre_eV": -4.47, "lower_mark_eV": -5.2, "upper_mark_eV": -3.3}, "In 5p": {"electrons_per_atom": 0.5, "centre_eV": -2.91, "lower_mark_eV": -4.2, "upper_mark_eV": -1.9}, "F 2p": {"electrons_per_atom": 5.7, "centre_eV": -1.67, "lower_mark_eV": -3.7, "upper_mark_eV": -0.6}}, "shares_within_0.3_eV_of_the_valence_band_top_percent": {"F 2p": 98, "the rest": 1}, "shares_within_0.3_eV_of_the_conduction_band_bottom_percent": {"In 5s": 53, "F 2p": 11, "In 5p": 1, "the rest": 34}, "shares_of_the_highest_filled_state_percent": {"F 2p": 99, "the rest": 1}, "shares_of_the_lowest_empty_state_percent": {"In 5s": 53, "F 2p": 9, "the rest": 38}}, "structure": {"cell": {"a": 6.756, "b": 10.429, "c": 4.202, "beta": 97.73}, "sites": [["Ra", "2a", 0, 0, 0], ["In", "4h", 0, 0.3268, 0.5], ["F", "4g", 0, 0.2696, 0], ["F", "4i", 0.4031, 0, 0.234], ["F", "8j", 0.1883, 0.1439, 0.5557]], "relaxed_in": "r²SCAN", "starting_structure": "a guess, made by putting other elements into another crystal's structure, with its cell estimated from like compounds, by learned potentials and a fit to DFT's volumes"}, "ground_state": {"method": "r²SCAN", "program": "our DFT code", "energy_above_hull_meV_per_atom": 2, "magnetic_order": "none"}, "run_times": {"this_property": ["Our DFT code, r²SCAN single point with density of states, 2 runs (11 atoms, 150 k-points, 1,300-point k-mesh for the density of states): 32 to 40 s each on 16 vCPUs (Intel Xeon).", "Of these, the runs added for the analysis of the shells (methods run: r²SCAN) used 11 vCPU-minutes.", "Of these, the runs added for the analysis of the band edges (methods run: r²SCAN) used 8.5 vCPU-minutes.", "A calculation may also rest on runs that weren't added for it."]}}